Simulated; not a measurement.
{"reaction": "Rh(hfac)(CO)2 + HI → RhH(hfac)I(CO)2", "what": "Oxidative addition in the gas: the metal inserts into the I–H bond of HI.", "abbreviations": {"hfac": "hexafluoroacetylacetonate, C5HO2F6"}, "about": "One reaction of two uncharged molecules in the gas. The first is a precursor for atomic layer or chemical vapour deposition, a fragment of one or the product of its earlier exchanges, and the other a co-reactant, etchant, by-product or radical that it may meet. Such reactions run where doses overlap, and are only analogues of those on a surface. The reaction was listed by rule, so the same pair may react faster in another way, and its molecules may never have been made. Each is taken as a monomer, though some, such as BH3 and many of Al's, dimerise. Formulas show which atoms are joined, and no multiple bonds.", "method": {"program": "PySCF 2.15.1, in Gaussian basis sets with density fitting. Elements beyond Kr have scalar-relativistic core potentials, and lighter ones no relativity.", "search": "The learned potential OrbMol-v2 searched each molecule's shapes, conformers and spins. It sought the path from random guesses with the bonds half made, and by drawing the free molecules together, and followed each saddle down on both sides. Isomers of one complex are taken to interconvert freely.", "structures": "The lowest few forms of each molecule and the lowest path's saddles were relaxed in ωB97X-D3(BJ), in def2-TZVP with def2-SVP on C and H. So were that path's intermediates, and the reactants' complex and the deepest one where the potential binds them by over 34 kJ/mol, in one whole spin. That functional also gave the harmonic vibrations (by finite differences), the dipoles, the Mayer bond orders and the Hirshfeld charges, whose free atoms are spherical, spin-restricted Hartree–Fock ones.", "energies": "Single points on those structures in def2-TZVPD, with no counterpoise correction. ωB97M-V is the main method, and each molecule has the spin that is lowest in it. Open shells are unrestricted, and so is a singlet saddle, pair's complex or molecule with a partly filled d shell, where ωB97X-D3(BJ) finds that lower. Those states were tested for stability only in that functional, from which the others start. The d⁰ molecules of Cr, Ru and Os were tested too, unless a doubt says otherwise, but are taken as open shells only where all four functionals prefer that by 8 kJ/mol or more, since exact exchange favours it. Other singlet molecules are restricted and untested. r²SCAN has no exact exchange, and usually puts barriers too low. Spin–orbit coupling is left out, but for the levels of free O, OH and halogen atoms, which are from separate first-order PBE0 runs in our DFT code.", "thermal_terms": "Ideal gases at 1 bar, of rigid rotors with unscaled harmonic vibrations, each in one conformer. The entropy of modes under about 100 cm⁻¹ is damped by Grimme's formula. All the methods share these terms.", "rates": "Transition-state theory from the free reactants over each saddle, with Eckart's tunnelling. That is in series with their meeting, as hard spheres 5 Å across, and with the products' parting, by detailed balance with such a meeting (or for a single product, with its falling apart at kT/h). They're forward rates, in the limit of high pressure, with any complex in a steady state. An error of 10 kJ/mol changes one eightfold at 300 °C. The shared entropies' error can be tenfold too, and isn't in the spread."}, "known_errors": ["Against measurements on small molecules, ωB97M-V missed three of our five marks. Its reaction enthalpies are off by 7 kJ/mol on average (8%) in 27 cases with no transition metal, which passed, and by 20 (24%) in 14 with one, which missed. Its 16 rates of abstraction are off threefold on average, which passed. Its 12 other rates are off twentyfold, and their changes between like cases by 106%, which missed. The worst are its only two of transition metals: Ti(NMe2)4 with NH3 is ten million times too slow, for no known reason, and Fe(CO)4 with H2, which changes spin, 20,000 times too fast. Its 20 activation energies are off by 7 kJ/mol (42%), which missed. In that order CCSD(T), which lacks that Ti case, is off by 6%, 16%, elevenfold, eightfold and 21%. Four more cases have no calculated rate. Nearly all the rates are of silanes and germanes, and none is of Mo, W, Ru, Rh or Ir, nor of an exchange between centres, a silylation, an addition to an oxo or a transfer of O.", "In 47 random cases with a rate, most of them small, a separate search from other random starts gave one over ten times higher in 1 (2%), by 300,000 times, and over ten times lower in 2.", "DFT refines only the potential's lowest saddle for a stage, unless that fails. "], "molecules": {"Rh(hfac)(CO)2": {"spin": "singlet", "charges_e": ["Rh +0.25"], "dipole_D": 1.22, "symmetry_number": 2}, "HI": {"spin": "singlet", "reacting_bonds": ["I–H 1.61 Å, order 0.99"], "charges_e": ["I -0.06"], "dipole_D": 0.51, "symmetry_number": 1}, "RhH(hfac)I(CO)2": {"spin": "singlet", "reacting_bonds": ["Rh–I 2.59 Å, order 0.93", "Rh–H 1.52 Å, order 0.89"], "charges_e": ["Rh +0.36"], "dipole_D": 4.2, "symmetry_number": 1}}, "the_parted_bond_in_the_product": "I–H 2.89 Å, order 0.03", "reaction_enthalpy_at_298_K_kJ_mol": {"ωB97M-V": -16.7, "PW6B95-D3(BJ)": -9.5, "PBE0-D3(BJ)": -16.4, "r²SCAN-D4": -30.9, "range": "21.4 kJ/mol, 116% of their mean size", "signs": "agree"}, "of_which_zero_point_kJ_mol": 10.8, "reaction_entropy_at_298_K_J_mol_K": -147.4, "ωB97M-V_reaction_free_energy_at_1_bar_kJ_mol": {"100 °C": 38.8, "200 °C": 54.2, "300 °C": 69.7, "400 °C": 85.1}, "paths": [{"whole_spin": "singlet", "tries": 176, "path": "The lowest found. A lower one may exist.", "stages": [{"saddle_between": "the reactants' complex and the product, by descents on the potential, whose saddle is like this one", "imaginary_mode_cm-1": "177i", "enthalpy_over_the_free_reactants_at_298_K_kJ_mol": {"ωB97M-V": 41.7, "PW6B95-D3(BJ)": 39.7, "PBE0-D3(BJ)": 30.6, "r²SCAN-D4": 16.7, "range": "25.0 kJ/mol, 78% of their mean size", "signs": "agree"}, "of_which_zero_point_kJ_mol": 2.1, "entropy_at_298_K_J_mol_K": -152.7, "parting": ["I–H 1.83 Å, order 0.55"], "forming": ["Rh–I 2.79 Å, order 0.64", "Rh–H 1.70 Å, order 0.43"], "charge_on_the_first_reactants_atoms_e": 0.06, "structure_Å": "Rh 0.00 0.00 0.00; C -0.10 0.03 -1.88; O -0.15 0.01 -3.01; C -0.97 1.62 0.14; O -1.52 2.61 0.26; O -0.59 -2.13 0.04; C -0.51 -2.81 1.08; C -0.15 -2.41 2.38; H -0.13 -3.16 3.17; C 0.09 -1.09 2.74; O 0.12 -0.04 2.04; C 0.35 -0.76 4.23; F -0.58 0.08 4.69; F 1.55 -0.18 4.37; F 0.34 -1.86 5.01; C -0.85 -4.31 0.85; F -2.09 -4.42 0.34; F -0.79 -5.04 1.97; F 0.01 -4.84 -0.04; I 2.66 -0.83 -0.09; H 1.58 0.63 -0.03"}]}], "rates": {"°C": [100, 200, 300, 400], "log10_rate_constant_cm3_per_molecule_and_s": {"ωB97M-V": [-20.3, -18.9, -18.0, -17.4], "PW6B95-D3(BJ)": [-20.0, -18.7, -17.9, -17.2], "PBE0-D3(BJ)": [-18.7, -17.7, -17.0, -16.5], "r²SCAN-D4": [-16.8, -16.2, -15.8, -15.4], "range": [3.5, 2.7, 2.2, 2.0]}, "ωB97M-V_log10_chance_per_collision": [-10.6, -9.3, -8.5, -7.9], "ωB97M-V_limited_at_300_°C_by": "a saddle", "ωB97M-V_tunnelling_factor_at_the_highest_saddle": [1.0, 1.0, 1.0, 1.0]}, "doubts": ["A single product has to lose its energy in collisions, so at a reactor's low pressure the rate can be far lower, or the product may fall apart in another way."], "run_times": ["search over shapes, conformers and spins, with the learned potential OrbMol-v2, 3 runs (2 to 21 atoms): 7 to 93 s each on 4 vCPUs (AMD EPYC, Intel Xeon).", "ωB97X-D3(BJ) relaxations and vibrations, and single points in four functionals, in PySCF, 2 runs (19 to 21 atoms): 2,607 to 6,270 s each on 32 vCPUs (AMD EPYC, Intel Xeon).", "ωB97X-D3(BJ) relaxations and vibrations, and single points in four functionals, in PySCF (2 atoms): 11 s on 4 vCPUs (AMD EPYC).", "search for a reaction's path, with the learned potential OrbMol-v2, 2 runs (21 atoms): 775 to 804 s each on 16 vCPUs (AMD EPYC).", "ωB97X-D3(BJ) saddle search and vibrations, and single points in four functionals, in PySCF (21 atoms): 3,404 s on 32 vCPUs (AMD EPYC)."]}